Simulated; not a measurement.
{"material": "P6₃/mmc Ti(0001) on F-43m BN(110)", "family": "metals on semiconductors and insulators", "design": {"substrate": "BN F-43m", "film": "Ti", "fit": 1}, "method": "One abrupt interface between two stoichiometric slabs in vacuum, at 0 K, with the film strained to the substrate. Indices are on the axes of each space group's standard setting. Each crystal was relaxed beforehand in r²SCAN+rVV10 in VASP. The learned potential PET-MAD ranked its faces and endings, and with D3 chose the arrangement, and but for magnetic metals and some other magnets set the film's thinning and inner displacements and each slab's far face, which DFT holds as they are. r²SCAN+rVV10 in our DFT code (PAW, 480 eV, dipole correction) relaxed up to 6 Å on each side of the interface, and the same atoms of each slab alone, for up to three pairs of endings. The values are those of the pair with the highest work of separation less the cost of its two cuts, which is the potential's less what the bare slabs gain in DFT. Band edges are those of the unstrained bulk crystals in HSE06, plus any spin–orbit shift from r²SCAN in VASP, lined up by the atoms' potentials in each slab's middle, and followed to the interface along any field there.", "check_against_measurements": {"summary": "The barriers were compared with published measurements on 249 pairs, whatever face was measured and with a pair's two barriers related by its measured gap, and were 0.45 eV off for electrons and 0.53 for holes (root mean square), with the largest misses on wide gaps. Their differences between two substrates under one metal beat predicting none, though for electrons only narrowly without the gaps of over 5 eV, but those between two metals on one substrate didn't: they were 0.44 eV off against 0.38, though 70% of those measured at 0.2 eV or more had the right sign. The works were compared with those of 62 pairs, mostly from liquid drops on ceramics or glass and then raised by 28% (the median by which the solid metals' calculated surface energies exceed their liquids' measured surface tensions), and were 0.76 J/m² too high on average, most of all on nitrides, SiC and diamond, and their differences were worse than predicting none (1.04 against 0.54 J/m²). The dipole is unchecked. Where two metals' barriers were calculated to differ by 0.65 eV or more, the measured difference was typically a third of that, so a ranking of metals is the calculation's, and may not hold in real contacts. The 25 electron barriers that were calculated at 0.6 eV or less, with 1.5 eV or more for holes, were 0.5 eV too low on average. About a fifth of the library was added after this comparison: most of its magnets, ordered alloys and semimetals, every crystal of over 24 atoms, and those with Pr, Nd or a noble gas. Eleven electron barriers with those metals, seven of them Cr's, were then 0.77 eV off, or 0.43 without Cr on BN, which was 2.2 eV too low. Three more were stopped unfinished.", "properties": {"electron barrier": {"bar": "missed, with an error in a change of substrate of 0.63 eV, against a bar of 0.40 and 1.31 for predicting no change", "least_change_taken_as_resolved": "0.65 eV"}, "hole barrier": {"bar": "missed, with an error in a change of substrate of 0.80 eV, against a bar of 0.40 and 1.71 for predicting no change", "least_change_taken_as_resolved": "0.8 eV"}}, "failed": {"a barrier's change between two metals on one substrate": "an error of 0.44 eV, against a bar of 0.40 and 0.38 for predicting no change", "work of separation": "an error in a change of 1.04 J/m², against a bar of 0.45 and 0.54 for predicting no change"}}, "known_limit": "Against measurements of liquid metals on crystals with a gap, this method's works of separation did worse than predicting no change. They are those of ideal, clean faces, and can be many times the measured ones, above all on diamond, SiC and nitrides. Our DFT code often warns that a k-mesh, which is shifted off Γ, lacks the crystal's symmetry. For 107 bulk crystals with that warning, the HSE06 gaps were within 0.1 eV of VASP's. Its effect on the slabs is untested.", "warnings": ["Nothing tests how far the two crystals would react in time, or whether this interface could be grown. Other faces, endings or oxygen contents can give very different values."], "substrate": {"formula": "BN", "space_group": "F-43m", "lattice_lengths_A": [3.611, 3.611, 3.611], "face": "(110)", "cells_in_the_ending": 1, "outer_planes_before_relaxing": "BN, BN at 1.3 Å, BN at 2.6 Å", "on_the_relaxed_bare_face": "each element's outermost atom lies at a depth of 0.0 Å for N and 0.2 Å for B", "hse06_gap_eV": 5.79, "r2scan_rvv10_gap_without_spin_orbit_coupling_eV": 4.96, "spin_orbit_coupling_included": false, "bare_ionisation_energy_eV": 7.96, "bare_electron_affinity_eV": 2.17}, "film": {"formula": "Ti", "space_group": "P6_3/mmc", "lattice_lengths_A": [2.93, 2.93, 4.638], "face": "(0001)", "cells_in_the_ending": 1, "outer_planes_before_relaxing": "Ti, Ti at 2.3 Å", "note": "The lattice lengths are the unstrained crystal's, and the bare levels the strained film's.", "bare_work_function_eV": 4.71}, "fit": "5 cells of Ti(0001) on 4 of BN(110), with [1-100] along [1-10], in 36.9 Å² and 113 atoms; the film is strained by +0.6% and −1.4% in the plane and +0.2% along its normal", "values": {"electron_barrier_eV": 3.24, "hole_barrier_eV": 2.55, "work_of_separation_J_per_m2": 3.85, "shortest_distance_across_A": 1.95, "interface_dipole_eV": -0.7}, "standard_errors": {}, "definitions": {"electron_barrier_eV": "The substrate's conduction edge less the Fermi level.", "hole_barrier_eV": "The Fermi level less the substrate's valence edge.", "work_of_separation_J_per_m2": "The energy to part the interface into two relaxed slabs, with the film still strained.", "shortest_distance_across_A": "The shortest distance between an atom of the substrate and one of the film.", "interface_dipole_eV": "How far joining raises the film's levels against the substrate's, from where a common vacuum level puts them."}, "search": ["the learned potential PET-MAD, with D3's dispersion, relaxed 32 placings, and has a work of separation of 3.85 J/m² for this one", "BN ends, before relaxing and in one cell of its face, in BN, BN at 1.3 Å, BN at 2.6 Å", "Ti ends, before relaxing and in one cell of its face, in Ti, Ti at 2.3 Å"], "other_endings": [], "bonding": "shortest distance across 1.95 Å (Ti–N, the film's atom first); contacts within 1.17 times their covalent radii and 0.7 Å of both atoms' shortest: Ti–N 16.3 per nm² at 1.95–2.51 Å, Ti–B 27.1 per nm² at 2.35–2.74 Å", "structure": {"cell_A": [[-5.106, 0.0, 0.0], [-2.553, -7.221, 0.0], [0.0, 0.0, 38.4]], "symbols": "B N B N B N B N B N B N B N B N B N B N B N B N B N B N B N B N B N B N B N B N B N B N B N B N B N B N B N B N B N B N B N B N B N B N B N B N B N B N B N B N B N B N B N B N Ti Ti Ti Ti Ti Ti Ti Ti Ti Ti Ti Ti Ti Ti Ti Ti Ti Ti Ti Ti Ti Ti Ti Ti Ti", "substrate_atoms": 88, "positions_from_the_learned_potential_A": [[-5.11, -0.19, 7.54], [-3.83, -0.85, 7.32], [-3.83, -1.81, 8.54], [-5.11, -2.69, 8.56], [-5.11, -3.61, 9.88], [-3.83, -0.9, 9.87], [-3.83, -1.81, 11.13], [-5.11, -2.71, 11.13], [-5.11, -0.0, 12.41], [-3.83, -0.9, 12.41], [-3.83, -1.81, 13.69], [-5.11, -2.71, 13.69], [-5.11, -3.61, 14.96], [-3.83, -0.9, 14.96], [-3.83, -1.81, 16.24], [-5.11, -2.71, 16.24], [-5.11, -3.6, 17.51], [-3.83, -0.91, 17.51], [-3.83, -1.81, 18.81], [-5.11, -2.69, 18.82], [-5.13, -3.69, 20.03], [-3.83, -0.88, 20.03], [-2.55, -0.19, 7.54], [-1.28, -0.85, 7.32], [-1.28, -1.81, 8.54], [-2.55, -2.69, 8.56], [-2.55, -3.61, 9.88], [-1.28, -0.9, 9.87], [-1.28, -1.81, 11.13], [-2.55, -2.71, 11.13], [-2.55, -0.0, 12.41], [-1.28, -0.9, 12.41], [-1.28, -1.81, 13.69], [-2.55, -2.71, 13.69], [-2.55, -3.61, 14.96], [-1.28, -0.9, 14.96], [-1.28, -1.81, 16.24], [-2.55, -2.71, 16.24], [-2.55, -3.6, 17.51], [-1.28, -0.91, 17.52], [-1.28, -1.8, 18.8], [-2.55, -2.69, 18.81], [-2.53, -3.69, 20.02], [-1.27, -0.83, 20.12], [-5.11, -3.8, 7.54], [-3.83, -4.46, 7.32], [-3.83, -5.42, 8.54], [-5.11, -6.3, 8.56], [-2.55, -0.0, 9.88], [-3.83, -4.51, 9.87], [-3.83, -5.42, 11.13], [-5.11, -6.32, 11.13], [-5.11, -3.61, 12.41], [-3.83, -4.51, 12.41], [-3.83, -5.42, 13.69], [-5.11, -6.32, 13.69], [-2.55, 0.0, 14.96], [-3.83, -4.51, 14.96], [-3.83, -5.42, 16.24], [-5.11, -6.32, 16.24], [-2.55, -0.01, 17.5], [-3.83, -4.5, 17.53], [-3.83, -5.42, 18.8], [-5.1, -6.31, 18.77], [-2.58, -0.03, 19.99], [-3.83, -4.53, 20.1], [-2.55, -3.8, 7.54], [-6.38, -4.46, 7.32], [-6.38, -5.42, 8.54], [-2.55, -6.3, 8.56], [-5.11, -0.0, 9.88], [-6.38, -4.51, 9.87], [-6.38, -5.42, 11.13], [-2.55, -6.32, 11.13], [-2.55, -3.61, 12.41], [-6.38, -4.51, 12.41], [-6.38, -5.42, 13.69], [-2.55, -6.32, 13.69], [-5.11, 0.0, 14.96], [-6.38, -4.51, 14.96], [-6.38, -5.42, 16.24], [-2.55, -6.32, 16.24], [-5.11, -0.01, 17.5], [-6.38, -4.51, 17.49], [-6.38, -5.43, 18.73], [-2.55, -6.31, 18.76], [-5.08, -0.03, 19.99], [-6.38, -4.54, 19.92], [-3.89, -0.56, 31.08], [-7.32, -6.33, 28.91], [-3.86, -0.55, 26.54], [-2.28, -6.25, 24.25], [-3.86, -0.42, 21.99], [-1.34, -2.0, 31.08], [-2.22, -0.56, 28.91], [-1.31, -2.0, 26.54], [-2.14, -0.59, 24.16], [-1.3, -2.12, 21.86], [-6.44, -4.89, 31.08], [-2.22, -3.44, 28.91], [-6.42, -4.89, 26.54], [-2.16, -3.43, 24.26], [-6.39, -4.89, 21.82], [-3.89, -3.45, 31.08], [-4.77, -2.0, 28.91], [-3.86, -3.44, 26.54], [-4.78, -1.98, 24.23], [-3.84, -3.46, 22.01], [-3.89, -6.34, 31.08], [-4.77, -4.89, 28.91], [-3.86, -6.33, 26.54], [-4.81, -4.97, 24.18], [-3.84, -6.37, 21.81]], "relaxed_positions_A": [[-5.11, -0.19, 7.54], [-3.83, -0.85, 7.32], [-3.83, -1.81, 8.54], [-5.11, -2.69, 8.56], [-5.11, -3.61, 9.88], [-3.83, -0.9, 9.87], [-3.83, -1.81, 11.13], [-5.11, -2.71, 11.13], [-5.11, 0.0, 12.41], [-3.83, -0.9, 12.41], [-3.83, -1.81, 13.69], [-5.11, -2.71, 13.69], [-5.11, -3.61, 14.96], [-3.83, -0.9, 14.96], [-3.83, -1.81, 16.24], [-5.11, -2.71, 16.24], [-5.11, -3.61, 17.52], [-3.83, -0.91, 17.52], [-3.83, -1.82, 18.82], [-5.11, -2.7, 18.82], [-5.14, -3.69, 20.04], [-3.83, -0.89, 20.03], [-2.55, -0.19, 7.54], [-1.28, -0.85, 7.32], [-1.28, -1.81, 8.54], [-2.55, -2.69, 8.56], [-2.55, -3.61, 9.88], [-1.28, -0.9, 9.87], [-1.28, -1.81, 11.13], [-2.55, -2.71, 11.13], [-2.55, 0.0, 12.41], [-1.28, -0.9, 12.41], [-1.28, -1.81, 13.69], [-2.55, -2.71, 13.69], [-2.55, -3.61, 14.96], [-1.28, -0.9, 14.96], [-1.28, -1.81, 16.24], [-2.55, -2.71, 16.24], [-2.55, -3.61, 17.52], [-1.28, -0.91, 17.53], [-1.28, -1.8, 18.82], [-2.55, -2.69, 18.82], [-2.52, -3.68, 20.03], [-1.27, -0.82, 20.13], [-5.11, -3.8, 7.54], [-3.83, -4.46, 7.32], [-3.83, -5.42, 8.54], [-5.11, -6.3, 8.56], [-2.55, -0.0, 9.88], [-3.83, -4.51, 9.87], [-3.83, -5.42, 11.13], [-5.11, -6.32, 11.13], [-5.11, -3.61, 12.41], [-3.83, -4.51, 12.41], [-3.83, -5.42, 13.69], [-5.11, -6.32, 13.69], [-2.55, 0.0, 14.96], [-3.83, -4.51, 14.96], [-3.83, -5.42, 16.24], [-5.11, -6.32, 16.24], [-2.55, -0.01, 17.51], [-3.83, -4.5, 17.53], [-3.83, -5.42, 18.81], [-5.11, -6.31, 18.78], [-2.58, -0.03, 20.0], [-3.82, -4.52, 20.11], [-2.55, -3.8, 7.54], [-6.38, -4.46, 7.32], [-6.38, -5.42, 8.54], [-2.55, -6.3, 8.56], [-5.11, -0.0, 9.88], [-6.38, -4.51, 9.87], [-6.38, -5.42, 11.13], [-2.55, -6.32, 11.13], [-2.55, -3.61, 12.41], [-6.38, -4.51, 12.41], [-6.38, -5.42, 13.69], [-2.55, -6.32, 13.69], [-5.11, 0.0, 14.96], [-6.38, -4.51, 14.96], [-6.38, -5.42, 16.24], [-2.55, -6.32, 16.24], [-5.11, -0.01, 17.51], [-6.38, -4.51, 17.49], [-6.38, -5.44, 18.75], [-2.55, -6.32, 18.77], [-5.08, -0.03, 20.0], [-6.39, -4.54, 19.93], [-3.91, -0.58, 31.04], [-7.34, -6.35, 28.87], [-3.88, -0.58, 26.51], [-2.3, -6.3, 24.23], [-3.85, -0.48, 22.01], [-1.36, -2.03, 31.04], [-2.24, -0.58, 28.87], [-1.33, -2.02, 26.51], [-2.15, -0.59, 24.14], [-1.31, -2.12, 21.89], [-6.46, -4.92, 31.04], [-2.24, -3.47, 28.87], [-6.44, -4.91, 26.51], [-2.19, -3.46, 24.24], [-6.39, -4.92, 21.84], [-3.91, -3.47, 31.04], [-4.79, -2.02, 28.87], [-3.88, -3.46, 26.51], [-4.79, -2.03, 24.18], [-3.86, -3.48, 21.99], [-3.91, -6.36, 31.04], [-4.79, -4.91, 28.87], [-3.88, -6.35, 26.51], [-4.81, -4.98, 24.14], [-3.85, -6.39, 21.79]], "largest_force_eV_per_A": 0.033}, "run_times": ["structure search with the learned potential PET-MAD and D3 (113 atoms): 286 s on 16 vCPUs (AMD EPYC).", "r²SCAN+rVV10 potentials and edges of a bulk crystal in our DFT code (2 atoms): 5 s on 16 vCPUs (AMD EPYC).", "HSE06 band edges of a bulk crystal in our DFT code (2 atoms): 6 s on 16 vCPUs (AMD EPYC).", "r²SCAN+rVV10 relaxation of a slab in our DFT code, 3 runs (25 to 113 atoms): 25 to 114 s each on 16 vCPUs (AMD EPYC).", "r²SCAN+rVV10 single point of a slab in our DFT code, 3 runs (25 to 113 atoms): 45 to 166 s each on 16 vCPUs (AMD EPYC)."]}